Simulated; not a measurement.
{"material": "Fd-3m SrPd₂(100) on Cmcm AgCuS(010)", "family": "metals on semiconductors and insulators", "design": {"substrate": "AgCuS", "film": "SrPd2", "fit": 1}, "method": "One abrupt interface between two stoichiometric slabs in vacuum, at 0 K, with the film strained to the substrate. Indices are on the axes of each space group's standard setting. Each crystal was relaxed beforehand in r²SCAN+rVV10 in VASP. The learned potential PET-MAD ranked its faces and endings, and with D3 chose the arrangement, and but for magnetic metals and some other magnets set the film's thinning and inner displacements and each slab's far face, which DFT holds as they are. r²SCAN+rVV10 in our DFT code (PAW, 480 eV, dipole correction) relaxed up to 6 Å on each side of the interface, and the same atoms of each slab alone, for up to three pairs of endings. The values are those of the pair with the highest work of separation less the cost of its two cuts, which is the potential's. Band edges are those of the unstrained bulk crystals in HSE06, plus any spin–orbit shift from r²SCAN in VASP, lined up by the atoms' potentials in each slab's middle, and followed to the interface along any field there.", "check_against_measurements": {"summary": "The barriers were compared with published measurements on 249 pairs, whatever face was measured and with a pair's two barriers related by its measured gap, and were 0.45 eV off for electrons and 0.53 for holes (root mean square), with the largest misses on wide gaps. Their differences between two substrates under one metal beat predicting none, though for electrons only narrowly without the gaps of over 5 eV, but those between two metals on one substrate didn't: they were 0.44 eV off against 0.38, though 70% of those measured at 0.2 eV or more had the right sign. The works were compared with those of 62 pairs, mostly from liquid drops on ceramics or glass and then raised by 28% (the median by which the solid metals' calculated surface energies exceed their liquids' measured surface tensions), and were 0.76 J/m² too high on average, most of all on nitrides, SiC and diamond, and their differences were worse than predicting none (1.04 against 0.54 J/m²). The dipole is unchecked. Where two metals' barriers were calculated to differ by 0.65 eV or more, the measured difference was typically a third of that, so a ranking of metals is the calculation's, and may not hold in real contacts. The 25 electron barriers that were calculated at 0.6 eV or less, with 1.5 eV or more for holes, were 0.5 eV too low on average. About a fifth of the library was added after this comparison: most of its magnets, ordered alloys and semimetals, every crystal of over 24 atoms, and those with Pr, Nd or a noble gas. Eleven electron barriers with those metals, seven of them Cr's, were then 0.77 eV off, or 0.43 without Cr on BN, which was 2.2 eV too low. Three more were stopped unfinished.", "properties": {"electron barrier": {"bar": "missed, with an error in a change of substrate of 0.63 eV, against a bar of 0.40 and 1.31 for predicting no change", "least_change_taken_as_resolved": "0.65 eV"}, "hole barrier": {"bar": "missed, with an error in a change of substrate of 0.80 eV, against a bar of 0.40 and 1.71 for predicting no change", "least_change_taken_as_resolved": "0.8 eV"}}, "failed": {"a barrier's change between two metals on one substrate": "an error of 0.44 eV, against a bar of 0.40 and 0.38 for predicting no change", "work of separation": "an error in a change of 1.04 J/m², against a bar of 0.45 and 0.54 for predicting no change"}}, "warnings": ["Nothing tests whether the two crystals would react, or whether this interface could be grown. Other faces, endings or oxygen contents can give very different values."], "caution": "Some of these results are doubtful; see the notes after them.", "substrate": {"formula": "AgCuS", "space_group": "Cmcm", "lattice_lengths_A": [3.934, 6.718, 8.112], "face": "(010)", "cells_in_the_ending": 1, "outer_planes_before_relaxing": "S, Ag₂Cu at 1.3 Å, Cu at 1.6 Å, S at 2.7 Å", "hse06_gap_eV": 1.13, "r2scan_rvv10_gap_without_spin_orbit_coupling_eV": 0.47, "spin_orbit_coupling_included": true, "bare_ionisation_energy_eV": 5.86, "bare_electron_affinity_eV": 4.73}, "film": {"formula": "SrPd2", "space_group": "Fd-3m", "lattice_lengths_A": [7.834, 7.834, 7.834], "face": "(100)", "cells_in_the_ending": 1, "outer_planes_before_relaxing": "Sr, Pd₂ at 1.0 Å, Sr at 2.0 Å, Pd₂ at 2.9 Å", "note": "The lattice lengths are the unstrained crystal's, and the bare levels the strained film's.", "bare_work_function_eV": 2.52}, "fit": "2 cells of SrPd₂(100) on 2 of AgCuS(010), with [010] along [100], in 63.8 Å² and 120 atoms; the film is strained by +3.6% and +0.4% in the plane and −2.3% along its normal", "values": {"electron_barrier_eV": 0.42, "hole_barrier_eV": 0.71, "work_of_separation_J_per_m2": 2.19, "shortest_distance_across_A": 2.39, "interface_dipole_eV": -2.63}, "standard_errors": {}, "definitions": {"electron_barrier_eV": "The substrate's conduction edge less the Fermi level.", "hole_barrier_eV": "The Fermi level less the substrate's valence edge.", "work_of_separation_J_per_m2": "The energy to part the interface into two relaxed slabs, with the film still strained.", "shortest_distance_across_A": "The shortest distance between an atom of the substrate and one of the film.", "interface_dipole_eV": "How far joining raises the film's levels against the substrate's, from where a common vacuum level puts them."}, "search": ["the learned potential PET-MAD, with D3's dispersion, relaxed 30 placings of 3 pairs of endings, and has a work of separation of 2.38 J/m² for this one", "AgCuS ends, before relaxing and in one cell of its face, in S, Ag₂Cu at 1.3 Å, Cu at 1.6 Å, S at 2.7 Å", "SrPd₂ ends, before relaxing and in one cell of its face, in Sr, Pd₂ at 1.0 Å, Sr at 2.0 Å, Pd₂ at 2.9 Å"], "other_endings": ["in the same DFT with SrPd₂ ending in Pd, Sr at 1.0 Å, Pd₂ at 2.0 Å, Sr at 2.9 Å, which ranks 0.30 J/m² behind: electron barrier 0.48 eV, hole barrier 0.65 eV, dipole −2.01 eV and work of separation 1.98 J/m² (its joined cell's furthest atom, of Ag, moved 2.91 Å; less sure, for charge in r²SCAN's own bands, a rearranged joined cell and a rearranged bare slab)", "in the same DFT with SrPd₂ ending in Pd₂, Sr at 1.0 Å, Pd₂ at 2.0 Å, Sr at 2.9 Å, which ranks 0.42 J/m² behind: electron barrier 0.65 eV, hole barrier 0.48 eV, dipole −1.53 eV and work of separation 1.76 J/m² (its joined cell's furthest atom, of Ag, moved 3.37 Å; less sure, for charge in r²SCAN's own bands, a rearranged joined cell and a rearranged bare slab)"], "bonding": "shortest distance across 2.39 Å (Pd–S, the film's atom first); contacts within 1.17 times their covalent radii and 0.7 Å of both atoms' shortest: Pd–S 3.1 per nm² at 2.39–2.53 Å, Pd–Cu 6.3 per nm² at 2.62–2.89 Å, Pd–Ag 6.3 per nm² at 2.78–2.95 Å, Sr–S 14.1 per nm² at 2.86–3.20 Å, Sr–Ag 9.4 per nm² at 3.06–3.37 Å, Sr–Cu 7.8 per nm² at 3.25–3.51 Å", "structure": {"cell_A": [[7.868, 0.0, 0.0], [0.0, 8.112, 0.0], [0.0, 0.0, 48.0]], "symbols": "S Cu Ag Ag Cu S S Cu Ag Ag Cu S S Cu Ag Ag Cu S S Cu Ag Ag Cu S S Cu Ag Ag Cu S S Cu Ag Ag Cu S S Cu Ag Ag Cu S S Cu Ag Ag Cu S S Cu Ag Ag Cu S S Cu Ag Ag Cu S S Cu Ag Ag Cu S S Cu Ag Ag Cu S S Cu Ag Ag Cu S S Cu Ag Ag Cu S Pd Pd Sr Pd Pd Sr Pd Pd Sr Pd Pd Sr Pd Pd Sr Pd Pd Sr Pd Pd Sr Pd Pd Sr Pd Pd Sr Pd Pd Sr Pd Pd Sr Pd Pd Sr", "substrate_atoms": 84, "positions_from_the_learned_potential_A": [[0.01, 6.08, 7.14], [1.98, 6.08, 8.2], [0.01, 4.11, 8.56], [0.01, 8.04, 8.57], [1.97, 2.01, 9.1], [3.94, 2.03, 9.85], [1.97, 6.08, 10.55], [3.94, 6.08, 11.63], [1.97, 4.08, 11.95], [1.97, 8.08, 11.96], [3.93, 2.02, 12.17], [1.97, 2.03, 13.27], [3.93, 6.08, 13.9], [1.97, 6.08, 14.99], [0.0, 4.06, 15.26], [0.0, 0.0, 15.26], [1.97, 2.03, 15.54], [0.0, 2.03, 16.63], [1.97, 6.08, 17.26], [0.0, 6.08, 18.35], [1.97, 4.06, 18.62], [1.97, 0.0, 18.62], [0.0, 2.03, 18.9], [1.97, 2.03, 19.98], [0.0, 6.08, 20.62], [1.97, 6.08, 21.71], [0.0, 4.06, 21.98], [0.0, 0.0, 21.98], [1.97, 2.03, 22.26], [0.0, 2.03, 23.34], [1.97, 6.08, 23.98], [0.01, 6.07, 25.13], [2.03, 3.99, 25.21], [1.92, 8.11, 25.42], [7.81, 2.03, 25.61], [1.9, 2.08, 26.76], [7.87, 6.79, 27.47], [2.04, 5.94, 27.2], [7.81, 4.12, 27.28], [1.23, 4.76, 29.64], [3.1, 6.6, 29.46], [2.11, 0.39, 30.01], [3.95, 6.08, 7.14], [5.91, 6.08, 8.2], [3.95, 4.11, 8.56], [3.94, 8.04, 8.57], [5.91, 2.01, 9.1], [0.0, 2.03, 9.85], [5.91, 6.08, 10.55], [0.01, 6.08, 11.63], [5.91, 4.08, 11.95], [5.9, 8.08, 11.96], [7.87, 2.02, 12.17], [5.9, 2.03, 13.27], [7.87, 6.08, 13.9], [5.9, 6.08, 14.99], [3.93, 4.06, 15.26], [3.93, 0.0, 15.26], [5.9, 2.03, 15.54], [3.93, 2.03, 16.63], [5.9, 6.08, 17.26], [3.93, 6.08, 18.35], [5.9, 4.06, 18.62], [5.9, 0.0, 18.62], [3.93, 2.03, 18.9], [5.9, 2.03, 19.98], [3.93, 6.08, 20.62], [5.9, 6.08, 21.71], [3.93, 4.06, 21.98], [3.93, 0.0, 21.98], [5.9, 2.03, 22.26], [3.93, 2.03, 23.34], [5.9, 6.08, 23.98], [3.92, 6.19, 25.13], [5.77, 3.92, 25.1], [5.9, 0.16, 25.15], [3.87, 1.97, 25.63], [5.85, 2.12, 26.8], [4.09, 5.33, 27.87], [5.9, 6.04, 26.78], [7.3, 2.65, 29.56], [4.09, 7.98, 27.32], [0.05, 0.06, 29.28], [5.7, 0.5, 29.81], [7.18, 6.77, 40.85], [5.25, 4.76, 40.86], [4.25, 7.8, 40.49], [1.31, 6.77, 39.06], [7.19, 0.71, 39.06], [6.21, 5.77, 38.2], [3.28, 6.8, 37.25], [5.21, 0.68, 37.25], [4.24, 3.74, 36.3], [5.21, 6.79, 35.3], [7.2, 4.72, 35.33], [6.19, 1.72, 34.42], [7.22, 6.67, 33.46], [5.26, 4.82, 33.41], [4.03, 8.05, 32.25], [1.22, 6.81, 31.55], [7.12, 0.66, 31.73], [6.12, 5.71, 30.25], [3.24, 2.71, 40.85], [1.32, 0.71, 40.86], [0.31, 3.74, 40.49], [5.24, 2.71, 39.06], [3.25, 4.77, 39.06], [2.27, 1.71, 38.2], [7.21, 2.74, 37.25], [1.27, 4.73, 37.25], [0.31, 7.79, 36.3], [1.32, 2.73, 35.35], [3.28, 0.7, 35.33], [2.29, 5.77, 34.35], [3.35, 2.78, 33.48], [1.22, 0.66, 33.56], [0.59, 3.47, 32.39], [5.38, 2.88, 31.61], [3.31, 4.85, 31.52], [3.66, 2.65, 29.09]], "relaxed_positions_A": [[0.01, 6.08, 7.14], [1.98, 6.08, 8.2], [0.01, 4.11, 8.56], [0.01, 8.04, 8.57], [1.97, 2.01, 9.1], [3.94, 2.03, 9.85], [1.97, 6.08, 10.55], [3.94, 6.08, 11.63], [1.97, 4.08, 11.95], [1.97, 8.08, 11.96], [3.93, 2.02, 12.17], [1.97, 2.03, 13.27], [3.93, 6.08, 13.9], [1.97, 6.08, 14.99], [0.0, 4.06, 15.26], [0.0, 0.0, 15.26], [1.97, 2.03, 15.54], [0.0, 2.03, 16.63], [1.97, 6.08, 17.26], [0.0, 6.08, 18.35], [1.97, 4.06, 18.62], [1.97, 0.0, 18.62], [0.0, 2.03, 18.9], [1.97, 2.03, 19.98], [0.0, 6.08, 20.62], [1.97, 6.08, 21.71], [0.0, 4.06, 21.98], [0.0, 0.0, 21.98], [1.97, 2.03, 22.26], [0.0, 2.03, 23.34], [1.97, 6.08, 23.98], [-0.03, 6.12, 25.13], [2.11, 4.06, 25.24], [1.89, 8.12, 25.53], [7.83, 2.08, 25.59], [1.9, 2.21, 26.75], [8.0, 6.89, 27.36], [2.13, 5.86, 27.34], [7.84, 4.14, 27.38], [1.22, 4.66, 29.78], [3.08, 6.41, 29.62], [2.2, 0.32, 29.89], [3.95, 6.08, 7.14], [5.91, 6.08, 8.2], [3.95, 4.11, 8.56], [3.94, 8.04, 8.57], [5.91, 2.01, 9.1], [0.0, 2.03, 9.85], [5.91, 6.08, 10.55], [0.01, 6.08, 11.63], [5.91, 4.08, 11.95], [5.9, 8.08, 11.96], [7.87, 2.02, 12.17], [5.9, 2.03, 13.27], [7.87, 6.08, 13.9], [5.9, 6.08, 14.99], [3.93, 4.06, 15.26], [3.93, 0.0, 15.26], [5.9, 2.03, 15.54], [3.93, 2.03, 16.63], [5.9, 6.08, 17.26], [3.93, 6.08, 18.35], [5.9, 4.06, 18.62], [5.9, 0.0, 18.62], [3.93, 2.03, 18.9], [5.9, 2.03, 19.98], [3.93, 6.08, 20.62], [5.9, 6.08, 21.71], [3.93, 4.06, 21.98], [3.93, 0.0, 21.98], [5.9, 2.03, 22.26], [3.93, 2.03, 23.34], [5.9, 6.08, 23.98], [3.93, 6.43, 25.07], [5.71, 4.02, 25.2], [5.92, 0.11, 25.38], [3.89, 1.85, 25.67], [5.9, 2.21, 26.79], [4.19, 5.24, 28.05], [5.96, 6.06, 27.03], [7.25, 2.63, 29.6], [3.96, 7.89, 27.44], [0.08, 0.05, 29.31], [5.74, 0.48, 29.83], [7.21, 6.72, 40.92], [5.28, 4.72, 40.92], [4.28, 7.75, 40.55], [1.34, 6.72, 39.13], [7.22, 0.66, 39.13], [6.24, 5.72, 38.27], [3.31, 6.75, 37.31], [5.24, 0.63, 37.32], [4.28, 3.69, 36.37], [5.24, 6.74, 35.36], [7.24, 4.68, 35.39], [6.2, 1.63, 34.49], [7.23, 6.63, 33.52], [5.29, 4.74, 33.48], [3.99, 8.07, 32.26], [1.25, 6.79, 31.57], [7.15, 0.61, 31.75], [6.16, 5.7, 30.45], [3.28, 2.67, 40.92], [1.35, 0.66, 40.92], [0.35, 3.7, 40.55], [5.28, 2.67, 39.13], [3.29, 4.72, 39.13], [2.31, 1.67, 38.27], [7.25, 2.7, 37.31], [1.31, 4.69, 37.32], [0.34, 7.75, 36.37], [1.34, 2.69, 35.42], [3.3, 0.65, 35.4], [2.33, 5.75, 34.41], [3.35, 2.72, 33.55], [1.24, 0.62, 33.6], [0.52, 3.44, 32.5], [5.34, 2.78, 31.68], [3.32, 4.74, 31.62], [3.71, 2.61, 29.09]], "largest_force_eV_per_A": 0.031}, "notes_on_the_results": {"known_limit": "The crystals have begun to react or mix, which the values include, where atoms have lost at least half of their shortest bonds to their own crystal and are bonded to the other: 1 Ag of AgCuS (from S to Pd), 2 S of AgCuS (from Ag to Pd) and 1 Sr of SrPd₂ (from Pd to S). Against measurements of liquid metals on crystals with a gap, this method's works of separation did worse than predicting no change. They are those of ideal, clean faces, and can be many times the measured ones, above all on diamond, SiC and nitrides. Where a line on other endings gives only their values, their warnings weren't printed. Such an ending may have a field, charge in its bands, next to no gap or rearranged atoms, as about half of those in a test of junctions did.", "warnings": ["The joined cell has rearranged, moving an atom of Cu in AgCuS by 3.9 Å and an atom of Sr in SrPd₂ by 2.3 Å, and another search could end elsewhere.", "Alone, the slab of AgCuS has rearranged, moving an atom of Cu by 2.0 Å. Its bare levels are that slab's, and the work is measured against it."]}, "run_times": ["structure search with the learned potential PET-MAD and D3 (120 atoms): 350 s on 16 vCPUs (AMD EPYC).", "r²SCAN+rVV10 potentials and edges of a bulk crystal in our DFT code (6 atoms): 9 s on 16 vCPUs (AMD EPYC).", "HSE06 band edges of a bulk crystal in our DFT code (6 atoms): 13 s on 16 vCPUs (AMD EPYC).", "r²SCAN+rVV10 relaxation of a slab in our DFT code, 7 runs (36 to 120 atoms): 18 to 344 s each on 16 vCPUs (AMD EPYC, Intel Xeon).", "r²SCAN+rVV10 single point of a slab in our DFT code, 7 runs (36 to 120 atoms): 28 to 535 s each on 16 vCPUs (AMD EPYC, Intel Xeon)."]}